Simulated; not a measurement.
{"material": "P4/mmm MnIr(112) on F-43m ZnS(110)", "family": "metals on semiconductors and insulators", "design": {"substrate": "ZnS", "film": "MnIr", "fit": 1}, "method": "One abrupt interface between two stoichiometric slabs in vacuum, at 0 K, with the film strained to the substrate. Indices are on the axes of each space group's standard setting. Each crystal was relaxed beforehand in r²SCAN+rVV10 in VASP. The learned potential PET-MAD ranked its faces and endings, and with D3 chose the arrangement, and but for magnetic metals and some other magnets set the film's thinning and inner displacements and each slab's far face, which DFT holds as they are. r²SCAN+rVV10 in our DFT code (PAW, 480 eV, dipole correction) relaxed up to 6 Å on each side of the interface, and the same atoms of each slab alone, for up to three pairs of endings. The values are those of the pair with the highest work of separation less the cost of its two cuts, which is the potential's less what the bare slabs gain in DFT. Band edges are those of the unstrained bulk crystals in HSE06, plus any spin–orbit shift from r²SCAN in VASP, lined up by the atoms' potentials in each slab's middle, and followed to the interface along any field there.", "check_against_measurements": {"summary": "The barriers were compared with published measurements on 249 pairs, whatever face was measured and with a pair's two barriers related by its measured gap, and were 0.45 eV off for electrons and 0.53 for holes (root mean square), with the largest misses on wide gaps. Their differences between two substrates under one metal beat predicting none, though for electrons only narrowly without the gaps of over 5 eV, but those between two metals on one substrate didn't: they were 0.44 eV off against 0.38, though 70% of those measured at 0.2 eV or more had the right sign. The works were compared with those of 62 pairs, mostly from liquid drops on ceramics or glass and then raised by 28% (the median by which the solid metals' calculated surface energies exceed their liquids' measured surface tensions), and were 0.76 J/m² too high on average, most of all on nitrides, SiC and diamond, and their differences were worse than predicting none (1.04 against 0.54 J/m²). The dipole is unchecked. Where two metals' barriers were calculated to differ by 0.65 eV or more, the measured difference was typically a third of that, so a ranking of metals is the calculation's, and may not hold in real contacts. The 25 electron barriers that were calculated at 0.6 eV or less, with 1.5 eV or more for holes, were 0.5 eV too low on average. About a fifth of the library was added after this comparison: most of its magnets, ordered alloys and semimetals, every crystal of over 24 atoms, and those with Pr, Nd or a noble gas. Eleven electron barriers with those metals, seven of them Cr's, were then 0.77 eV off, or 0.43 without Cr on BN, which was 2.2 eV too low. Three more were stopped unfinished.", "properties": {"electron barrier": {"bar": "missed, with an error in a change of substrate of 0.63 eV, against a bar of 0.40 and 1.31 for predicting no change", "least_change_taken_as_resolved": "0.65 eV"}, "hole barrier": {"bar": "missed, with an error in a change of substrate of 0.80 eV, against a bar of 0.40 and 1.71 for predicting no change", "least_change_taken_as_resolved": "0.8 eV"}}, "failed": {"a barrier's change between two metals on one substrate": "an error of 0.44 eV, against a bar of 0.40 and 0.38 for predicting no change", "work of separation": "an error in a change of 1.04 J/m², against a bar of 0.45 and 0.54 for predicting no change"}}, "known_limit": "Against measurements of liquid metals on crystals with a gap, this method's works of separation did worse than predicting no change. They are those of ideal, clean faces, and can be many times the measured ones, above all on diamond, SiC and nitrides. Our DFT code often warns that a k-mesh, which is shifted off Γ, lacks the crystal's symmetry. For 107 bulk crystals with that warning, the HSE06 gaps were within 0.1 eV of VASP's. Its effect on the slabs is untested.", "warnings": ["r²SCAN often makes a magnetic metal's moments too large, as it may MnIr's.", "Nothing tests how far the two crystals would react in time, or whether this interface could be grown. Other faces, endings or oxygen contents can give very different values."], "caution": "Some of these results are doubtful; see the notes after them.", "substrate": {"formula": "ZnS", "space_group": "F-43m", "lattice_lengths_A": [5.37, 5.37, 5.37], "face": "(110)", "cells_in_the_ending": 1, "outer_planes_before_relaxing": "ZnS, ZnS at 1.9 Å", "on_the_relaxed_bare_face": "each element's outermost atom lies at a depth of 0.0 Å for S and 0.6 Å for Zn", "hse06_gap_eV": 3.4, "r2scan_rvv10_gap_without_spin_orbit_coupling_eV": 2.7, "spin_orbit_coupling_included": true, "bare_ionisation_energy_eV": 6.79, "bare_electron_affinity_eV": 3.39}, "film": {"formula": "MnIr", "space_group": "P4/mmm", "lattice_lengths_A": [2.728, 2.728, 3.598], "face": "(112)", "cells_in_the_ending": 1, "outer_planes_before_relaxing": "MnIr, MnIr at 1.3 Å, MnIr at 2.6 Å", "on_the_relaxed_bare_face": "each element's outermost atom lies at a depth of 0.0 Å for Mn and 0.2 Å for Ir", "note": "The lattice lengths are the unstrained crystal's, and the bare levels the strained film's.", "bare_work_function_eV": 4.3}, "fit": "1 cell of MnIr(112) on 1 of ZnS(110), with [1-10] along [1-10], in 20.4 Å² and 38 atoms; the film is strained by +1.8% and −1.6% in the plane and −0.1% along its normal", "values": {"electron_barrier_eV": 1.63, "hole_barrier_eV": 1.78, "work_of_separation_J_per_m2": 1.91, "shortest_distance_across_A": 2.24, "interface_dipole_eV": -0.71}, "standard_errors": {}, "definitions": {"electron_barrier_eV": "The substrate's conduction edge less the Fermi level.", "hole_barrier_eV": "The Fermi level less the substrate's valence edge.", "work_of_separation_J_per_m2": "The energy to part the interface into two relaxed slabs, with the film still strained.", "shortest_distance_across_A": "The shortest distance between an atom of the substrate and one of the film.", "interface_dipole_eV": "How far joining raises the film's levels against the substrate's, from where a common vacuum level puts them."}, "search": ["the learned potential PET-MAD, with D3's dispersion, relaxed 32 placings, and has a work of separation of 2.64 J/m² for this one", "ZnS ends, before relaxing and in one cell of its face, in ZnS, ZnS at 1.9 Å", "MnIr ends, before relaxing and in one cell of its face, in MnIr, MnIr at 1.3 Å, MnIr at 2.6 Å", "MnIr's (112) is (101) on the fcc-like axes that are often used for it", "the potential has no spin, and was given V in place of Mn", "in the search, magnetic MnIr kept its bulk's structure throughout"], "other_endings": [], "bonding": "shortest distance across 2.24 Å (Mn–S, the film's atom first); contacts within 1.17 times their covalent radii and 0.7 Å of both atoms' shortest: Mn–S 4.9 per nm² at 2.24 Å, Ir–S 4.9 per nm² at 2.31 Å, Ir–Zn 9.8 per nm² at 2.65 Å, Mn–Zn 14.7 per nm² at 2.69–2.79 Å", "magnetism": ["bulk MnIr is antiferromagnetic, with 3.4 µB on Mn, which came lowest from 6 collinear starts in VASP's r²SCAN before it was relaxed, by 252 meV for each magnetic atom; longer and non-collinear orders weren't tried, and the real crystal's may differ", "in our DFT code's spheres, which differ from VASP's, its magnetic atoms nearest the interface have 3.4 µB on Mn, against 4.0 µB on Mn at the bare face; inside the slab they have 3.4 µB on Mn", "MnIr's cells are counted as magnetic ones, and its slab's moments needn't cancel", "with spins started as in the bulk, the joined cell has 4.2 µB, and its parts 3.9"], "moments_of_the_structures_atoms_bohr_magnetons": [0.0, 0.0, 0.0, 0.0, 0.0, -0.0, -0.0, 0.0, 0.0, -0.0, -0.0, 0.0, 0.0, -0.0, 0.0, 0.0, 0.0, -0.0, -0.01, -0.0, 4.0, 0.01, -3.55, 0.06, 3.4, 0.0, -3.39, 0.03, 3.37, -0.02, -3.36, 0.02, 3.37, -0.03, -3.43, 0.09, 3.36, 0.02], "structure": {"cell_A": [[3.798, 0.0, 0.0], [0.0, 5.37, 0.0], [0.0, 0.0, 43.2]], "symbols": "Zn S Zn S Zn S Zn S Zn S Zn S Zn S Zn S Zn S Zn S Mn Ir Mn Ir Mn Ir Mn Ir Mn Ir Mn Ir Mn Ir Mn Ir Mn Ir", "substrate_atoms": 20, "positions_from_the_learned_potential_A": [[1.9, 3.07, 7.38], [3.8, 4.12, 6.82], [0.0, 5.37, 8.76], [1.9, 1.34, 8.86], [1.9, 2.7, 10.76], [0.0, 4.05, 10.71], [3.8, 5.37, 12.63], [1.9, 1.34, 12.63], [1.9, 2.69, 14.53], [3.8, 4.03, 14.53], [0.0, 0.0, 16.43], [1.9, 1.34, 16.43], [1.9, 2.69, 18.33], [0.0, 4.03, 18.33], [3.8, 5.36, 20.24], [1.9, 1.32, 20.2], [1.9, 2.73, 21.99], [0.0, 4.04, 22.15], [0.01, 4.28, 24.49], [1.89, 1.58, 24.03], [1.9, 5.03, 36.38], [1.9, 2.34, 36.38], [0.01, 1.09, 35.07], [0.01, 3.78, 35.07], [1.9, 2.53, 33.76], [1.9, 5.21, 33.76], [0.01, 3.96, 32.44], [0.01, 1.28, 32.44], [1.9, 0.03, 31.13], [1.9, 2.72, 31.13], [0.01, 1.47, 29.81], [0.01, 4.15, 29.81], [1.9, 2.9, 28.5], [1.9, 0.22, 28.5], [0.01, 4.34, 27.18], [0.01, 1.65, 27.18], [1.9, 0.4, 25.87], [1.9, 3.09, 25.87]], "relaxed_positions_A": [[1.9, 3.07, 7.38], [3.8, 4.12, 6.82], [0.0, 5.37, 8.76], [1.9, 1.34, 8.86], [1.9, 2.7, 10.76], [0.0, 4.05, 10.71], [3.8, 5.37, 12.63], [1.9, 1.34, 12.63], [1.9, 2.69, 14.53], [3.8, 4.03, 14.53], [0.0, 0.0, 16.43], [1.9, 1.34, 16.43], [1.9, 2.69, 18.33], [0.0, 4.03, 18.33], [3.8, 5.37, 20.25], [1.9, 1.32, 20.2], [1.9, 2.71, 22.01], [0.0, 4.04, 22.15], [0.0, 4.21, 24.49], [1.9, 1.58, 24.05], [1.9, 4.98, 36.42], [1.9, 2.3, 36.42], [0.0, 1.05, 35.11], [0.0, 3.73, 35.11], [1.9, 2.48, 33.79], [1.9, 5.17, 33.79], [0.0, 3.92, 32.48], [0.0, 1.23, 32.48], [1.9, -0.02, 31.16], [1.9, 2.67, 31.16], [0.0, 1.4, 29.83], [0.0, 4.09, 29.84], [1.9, 2.85, 28.53], [1.9, 0.14, 28.51], [0.0, 4.26, 27.18], [0.0, 1.6, 27.26], [1.9, 0.32, 25.91], [1.9, 2.99, 25.88]], "largest_force_eV_per_A": 0.039}, "notes_on_the_results": {"warnings": ["The joined cell has rearranged, moving an atom of Zn in ZnS by 1.2 Å, and another search could end elsewhere.", "The crystals have begun to react or mix, and the values include that. These atoms have lost at least half of their shortest bonds to their own crystal, and are bonded to the other: 1 Zn of ZnS (from S to Ir) and 1 S of ZnS (from Zn to Mn)."]}, "run_times": ["structure search with the learned potential PET-MAD and D3 (38 atoms): 92 s on 16 vCPUs (Intel Xeon).", "r²SCAN+rVV10 potentials and edges of a bulk crystal in our DFT code (2 atoms): 4 s on 16 vCPUs (AMD EPYC).", "HSE06 band edges of a bulk crystal in our DFT code (2 atoms): 9 s on 16 vCPUs (Intel Xeon).", "r²SCAN+rVV10 relaxation of a slab in our DFT code, 3 runs (18 to 38 atoms): 19 to 216 s each on 16 vCPUs (AMD EPYC).", "r²SCAN+rVV10 single point of a slab in our DFT code, 3 runs (18 to 38 atoms): 11 to 151 s each on 16 vCPUs (AMD EPYC, Intel Xeon)."]}